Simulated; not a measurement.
{"formula": "RbAlSi", "space_group": "P4/nmm", "property": "Bader charges", "method": {"name": "r²SCAN, with Bader's analysis of the density", "program": "our DFT code", "known_error": "In our tests on over 100 crystals, our DFT code's and VASP's mean charges of an element differed by 0.01 e in the median, and by about 0.3 e at most, in perchlorates, where our DFT code's match a calculation with all the electrons."}, "notes": ["A Bader charge is not an oxidation state: in a salt it's usually smaller, and in an alloy it also counts how the atoms share the space.", "Our own script averages the atoms' charges, and gives any maximum of the density on a bond between two like atoms of a non-metal or metalloid to those atoms.", "Electrons between the atoms, as in an electride, count as an atom's unless the density has a maximum there."], "values": {"mean_charges_e": {"Rb": 0.69, "Al": 1.66, "Si": -2.35}, "mean_basin_volumes_Å3": {"Rb": 30.6, "Al": 9.8, "Si": 41.0}}, "structure": {"origin_choice": 2, "cell": {"a": 4.296, "c": 8.813}, "sites": [["Rb", "2c", 0.25, 0.25, 0.3446], ["Al", "2a", 0.75, 0.25, 0], ["Si", "2c", 0.25, 0.25, 0.8354]], "relaxed_in": "r²SCAN", "starting_structure": "a guess, made by putting other elements into another crystal's structure, and relaxing or resizing it with learned potentials"}, "ground_state": {"method": "r²SCAN", "program": "our DFT code", "energy_above_hull_meV_per_atom": 0, "magnetic_order": "none"}, "run_times": {"this_property": ["Our DFT code, r²SCAN single point with Bader charges (6 atoms, 512 k-points): 11 s on 4 vCPUs (Intel Xeon)."]}}